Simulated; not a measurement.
{"material": "R-3c IrF₃(10-14) on Pm-3m BaSnO₃(110)", "family": "junctions of semiconductors and insulators", "design": {"substrate": "BaSnO3", "film": "IrF3", "fit": 1}, "method": "One abrupt interface between two stoichiometric slabs in vacuum, at 0 K, with the film strained to the substrate. Indices are on the axes of each space group's standard setting. Each crystal was relaxed beforehand in r²SCAN+rVV10 in VASP. The learned potential PET-MAD ranked its faces and endings, and with D3 chose the arrangement, and but for magnetic metals and some other magnets set the film's thinning and inner displacements and each slab's far face, which DFT holds as they are. r²SCAN+rVV10 in our DFT code (PAW, 480 eV, dipole correction) relaxed up to 6 Å on each side of the interface, and the same atoms of each slab alone, for up to three pairs of endings. The values are those of the pair with the highest work of separation less the cost of its two cuts, which is the potential's less what the bare slabs gain in DFT. Band edges are those of the unstrained bulk crystals in HSE06, plus any spin–orbit shift from r²SCAN in VASP, lined up by the atoms' potentials in each slab's middle, and followed to the interface along any field there.", "check_against_measurements": {"summary": "The valence offsets were compared with published measurements on 103 pairs, whatever face was measured, and the conduction offsets on 40, many of them derived from measured gaps. They were 0.91 and 0.93 eV off (root mean square). Half of the valence offsets were within 0.38 eV, but 19 missed by over 1 eV, and the worst by 3.9 eV. Sorted afterwards, those with a face that is said to be made neutral by a partly filled plane, or with a warning of a field, did no better than predicting no change, and those with a gap of over 6 eV were about 1.2 eV off. The work and the dipole are unchecked. About a fifth of the library was added after this comparison: most of its magnets, ordered alloys and semimetals, every crystal of over 24 atoms, and those with Pr, Nd or a noble gas.", "properties": {"valence offset": {"bar": "missed, with a mean error in a change of 0.92 eV, against a bar of 0.35 and 1.76 for predicting no change", "least_change_taken_as_resolved": "0.95 eV"}, "conduction offset": {"bar": "missed, with a mean error in a change of 0.70 eV, against a bar of 0.35 and 1.42 for predicting no change", "least_change_taken_as_resolved": "0.95 eV"}}}, "known_limit": "Our DFT code often warns that a k-mesh, which is shifted off Γ, lacks the crystal's symmetry. For 107 bulk crystals with that warning, the HSE06 gaps were within 0.1 eV of VASP's. Its effect on the slabs is untested.", "warnings": ["Nothing tests how far the two crystals would react in time, or whether this interface could be grown. Other faces, endings or oxygen contents can give very different values."], "caution": "Some of these results are doubtful; see the notes after them.", "substrate": {"formula": "BaSnO3", "space_group": "Pm-3m", "lattice_lengths_A": [4.123, 4.123, 4.123], "face": "(110)", "cells_in_the_ending": 1, "outer_planes_before_relaxing": "O, BaSnO at 1.5 Å, O₂ at 2.9 Å (the cut goes through a plane of O₂, and leaves it partly filled, with O)", "on_the_relaxed_bare_face": "each element's outermost atom lies at a depth of 0.0 Å for O, 1.0 Å for Ba and 1.2 Å for Sn", "hse06_gap_eV": 2.58, "r2scan_rvv10_gap_without_spin_orbit_coupling_eV": 1.63, "spin_orbit_coupling_included": true, "bare_ionisation_energy_eV": 7.58, "bare_electron_affinity_eV": 5.0}, "film": {"formula": "IrF3", "space_group": "R-3c", "lattice_lengths_A": [4.888, 4.888, 13.604], "face": "(10-14)", "cells_in_the_ending": 1, "outer_planes_before_relaxing": "F₂, Ir₂F₂ at 0.9 Å, F₂ at 1.7 Å, F₂ at 2.7 Å", "on_the_relaxed_bare_face": "each element's outermost atom lies at a depth of 0.0 Å for F and 1.2 Å for Ir", "note": "The lattice lengths are the unstrained crystal's, and the bare levels the strained film's.", "hse06_gap_eV": 3.23, "r2scan_rvv10_gap_without_spin_orbit_coupling_eV": 1.74, "spin_orbit_coupling_included": true, "bare_ionisation_energy_eV": 7.89, "bare_electron_affinity_eV": 4.66}, "fit": "2 cells of IrF₃(10-14) on 3 of BaSnO₃(110), with [20-2-1] along [1-11], in 72.1 Å² and 217 atoms; the film is strained by +3.3% and −1.4% in the plane and −1.8% along its normal", "values": {"valence_offset_eV": 1.79, "conduction_offset_eV": 2.44, "work_of_separation_J_per_m2": 2.91, "shortest_distance_across_A": 1.97, "interface_dipole_eV": 2.1, "alignment": "staggered (type II), with the lower conduction edge in BaSnO₃ and the higher valence edge in IrF₃"}, "standard_errors": {"valence_offset_eV": 0.2, "conduction_offset_eV": 0.2, "interface_dipole_eV": 0.2}, "definitions": {"valence_offset_eV": "The film's valence edge less the substrate's.", "conduction_offset_eV": "The film's conduction edge less the substrate's.", "work_of_separation_J_per_m2": "The energy to part the interface into two relaxed slabs, with the film still strained.", "shortest_distance_across_A": "The shortest distance between an atom of the substrate and one of the film.", "interface_dipole_eV": "How far joining raises the film's levels against the substrate's, from where a common vacuum level puts them.", "standard_errors": "Rough allowances for tied endings, a field in a slab, charge in r²SCAN's bands or a semimetal's gap on the k-mesh. They aren't statistical, and leave out the method's own error."}, "search": ["the learned potential PET-MAD, with D3's dispersion, relaxed 64 placings of 3 pairs of endings, and has a work of separation of 3.05 J/m² for this one", "BaSnO₃ ends, before relaxing and in one cell of its face, in O, BaSnO at 1.5 Å, O₂ at 2.9 Å (the cut goes through a plane of O₂, and leaves it partly filled, with O)", "IrF₃ ends, before relaxing and in one cell of its face, in F₂, Ir₂F₂ at 0.9 Å, F₂ at 1.7 Å, F₂ at 2.7 Å"], "other_endings": ["in the same DFT with IrF₃ ending in F, F at 0.9 Å, Ir₂F₂ at 1.8 Å, F₂ at 2.7 Å (the cut goes through a plane of F₂, and leaves it partly filled, with F), which ranks 0.22 J/m² behind: valence offset +1.61 eV, conduction offset +2.26 eV, dipole +2.20 eV and work of separation 2.82 J/m², with a bare ionisation energy of 8.18 eV for IrF₃ and Ir–O nearest across (its joined cell's furthest atom, of F, moved 3.09 Å; less sure, for states deep in a bare slab's gap, a rearranged joined cell and a rearranged bare slab)", "in the same DFT with IrF₃ ending in F₂, Ir₂F₂ at 1.8 Å, F₂ at 2.7 Å, which ranks 1.10 J/m² behind: valence offset +1.74 eV, conduction offset +2.39 eV, dipole +2.61 eV and work of separation 1.96 J/m², with a bare ionisation energy of 8.45 eV for IrF₃ and Ir–O nearest across (its joined cell's furthest atom, of F, moved 2.62 Å; less sure, for charge in r²SCAN's own bands, states deep in a bare slab's gap, a rearranged joined cell and a rearranged bare slab)"], "bonding": "shortest distance across 1.97 Å (Ir–O, the film's atom first); contacts within 1.17 times their covalent radii and 0.7 Å of both atoms' shortest: Ir–O 5.5 per nm² at 1.97–2.04 Å, F–Sn 2.8 per nm² at 2.14–2.21 Å, F–Ba 8.3 per nm² at 2.61–3.09 Å", "structure": {"cell_A": [[4.123, 5.831, 0.0], [-8.247, 5.831, 0.0], [0.0, 0.0, 51.84]], "symbols": "O Ba Sn O O O Ba Sn O O O Ba Sn O O O Ba Sn O O O Ba Sn O O O Ba Sn O O O Ba Sn O O O Ba Sn O O O Ba Sn O O O Ba Sn O O O Ba Sn O O O Ba Sn O O O Ba Sn O O O Ba Sn O O O Ba Sn O O O Ba Sn O O O Ba Sn O O O Ba Sn O O O Ba Sn O O O Ba Sn O O O Ba Sn O O F F Ir Ir F F F F F F Ir Ir F F F F F F Ir Ir F F F F F F Ir Ir F F F F F F Ir Ir F F F F F F Ir Ir F F F F F F Ir Ir F F F F F F Ir Ir F F F F F F Ir Ir F F F F F F Ir Ir F F F F F F Ir Ir F F F F F F Ir Ir F F F F F F Ir Ir F F F F F F Ir Ir F F F F", "substrate_atoms": 105, "positions_from_the_learned_potential_A": [[-6.18, 4.47, 6.68], [-4.12, 5.68, 7.69], [-2.06, 8.81, 7.93], [-4.12, 8.45, 7.84], [-2.06, 7.14, 9.13], [-2.07, 10.06, 9.51], [-4.13, 8.72, 10.81], [-2.06, 5.83, 10.77], [-4.12, 5.85, 10.76], [-2.06, 10.2, 12.24], [-2.06, 7.29, 12.24], [-4.12, 5.83, 13.69], [-2.06, 8.75, 13.69], [-4.12, 8.75, 13.69], [-2.06, 7.29, 15.15], [-2.06, 10.2, 15.15], [-4.12, 8.75, 16.61], [-2.06, 5.83, 16.61], [-4.12, 5.83, 16.61], [-2.06, 10.2, 18.07], [-2.06, 7.29, 18.07], [-4.12, 5.83, 19.53], [-2.06, 8.75, 19.53], [-4.12, 8.75, 19.53], [-2.06, 7.29, 20.98], [-2.06, 10.2, 20.98], [-4.16, 8.74, 22.36], [-2.06, 5.82, 22.46], [-4.12, 5.86, 22.47], [-6.12, 4.34, 24.03], [-1.87, 7.17, 24.05], [-4.24, 5.76, 25.42], [-2.25, 8.65, 25.38], [-4.14, 8.47, 25.07], [-6.19, 7.18, 26.57], [2.06, 4.47, 6.68], [-4.12, 11.52, 7.69], [2.06, 2.97, 7.93], [0.0, 2.62, 7.84], [-6.18, 7.14, 9.13], [2.06, 4.23, 9.51], [-0.0, 2.89, 10.81], [-6.19, 5.83, 10.77], [-0.0, 0.02, 10.76], [2.06, 4.37, 12.24], [-6.18, 7.29, 12.24], [0.0, 0.0, 13.69], [-6.18, 8.75, 13.69], [-0.0, 2.92, 13.69], [-6.18, 7.29, 15.15], [2.06, 4.37, 15.15], [-0.0, 2.92, 16.61], [-6.18, 5.83, 16.61], [0.0, 0.0, 16.61], [2.06, 4.37, 18.07], [-6.18, 7.29, 18.07], [0.0, 0.0, 19.53], [2.06, 2.92, 19.53], [-0.0, 2.92, 19.53], [-6.18, 7.29, 20.98], [2.06, 4.37, 20.98], [0.04, 2.93, 22.35], [-6.17, 5.84, 22.43], [-0.0, 0.02, 22.46], [2.12, 4.39, 23.87], [-6.2, 7.31, 23.83], [0.09, 0.15, 25.21], [-6.12, 8.8, 25.35], [0.07, 2.98, 25.05], [2.53, 4.62, 26.55], [-2.06, 4.47, 6.68], [0.0, 5.68, 7.69], [-2.06, 2.97, 7.93], [0.0, 8.45, 7.84], [2.06, 7.14, 9.13], [-2.07, 4.23, 9.51], [-0.0, 8.72, 10.81], [2.06, 5.83, 10.77], [-0.0, 5.85, 10.76], [-2.06, 4.37, 12.24], [2.06, 7.29, 12.24], [-0.0, 5.83, 13.69], [-2.06, 2.92, 13.69], [0.0, 8.75, 13.69], [-2.06, 1.46, 15.15], [-2.06, 4.37, 15.15], [-0.0, 8.75, 16.61], [2.06, 5.83, 16.61], [-0.0, 5.83, 16.61], [-2.06, 4.37, 18.07], [-2.06, 1.46, 18.07], [-0.0, 5.83, 19.53], [-2.06, 2.92, 19.53], [-0.0, 8.75, 19.53], [-2.06, 1.46, 20.98], [-2.06, 4.37, 20.98], [-0.02, 8.72, 22.37], [2.05, 5.83, 22.43], [0.0, 5.8, 22.48], [-2.29, 4.26, 23.8], [1.94, 7.29, 24.11], [0.22, 5.8, 25.53], [-1.89, 3.04, 25.32], [-0.45, 8.63, 26.18], [-1.94, 4.67, 26.42], [-2.95, 6.37, 45.16], [-2.93, 10.74, 45.16], [-7.65, 6.28, 43.97], [-5.58, 9.19, 43.97], [-1.18, 8.28, 44.07], [-5.85, 7.2, 44.05], [-3.74, 8.94, 43.07], [-4.38, 5.01, 43.07], [-7.12, 5.61, 42.17], [-2.27, 6.55, 42.17], [-3.24, 8.12, 41.32], [-5.32, 5.22, 41.32], [-5.01, 7.19, 41.33], [-1.48, 9.07, 41.32], [-3.53, 4.84, 40.46], [-4.19, 9.68, 40.46], [-2.78, 7.32, 39.51], [-6.22, 5.39, 39.51], [-7.17, 6.95, 38.68], [-5.11, 9.86, 38.68], [-0.69, 8.92, 38.68], [-5.41, 7.89, 38.68], [-3.32, 9.49, 37.85], [-4.01, 5.6, 37.86], [-6.72, 6.12, 36.91], [-1.92, 7.11, 36.91], [-2.87, 8.67, 36.08], [-4.93, 5.75, 36.08], [-4.63, 7.72, 36.07], [-5.23, 3.77, 36.08], [-3.13, 5.38, 35.25], [-3.83, 10.23, 35.25], [-2.42, 7.83, 34.31], [-5.86, 5.91, 34.31], [-6.81, 7.47, 33.48], [-4.75, 10.38, 33.48], [-4.45, 3.61, 33.47], [-5.04, 8.4, 33.48], [-2.95, 10.01, 32.65], [-3.65, 6.11, 32.65], [-6.33, 6.6, 31.71], [-1.52, 7.66, 31.71], [-2.43, 9.23, 30.84], [-4.52, 6.3, 30.86], [-4.2, 8.28, 30.88], [-4.79, 4.33, 30.84], [-2.69, 6.09, 30.06], [-3.4, 10.71, 29.88], [-1.82, 8.55, 29.02], [-5.44, 6.31, 29.08], [-2.19, 5.32, 28.23], [-0.03, 8.21, 28.12], [-3.95, 4.38, 28.18], [-4.86, 8.65, 28.39], [-2.88, 10.08, 27.0], [-2.75, 6.98, 27.15], [1.18, 3.45, 45.16], [1.19, 7.82, 45.16], [-3.52, 3.36, 43.97], [-1.46, 6.27, 43.97], [2.94, 5.36, 44.07], [-1.73, 4.29, 44.05], [0.38, 6.03, 43.07], [-0.25, 2.09, 43.07], [-3.0, 2.69, 42.17], [1.85, 3.64, 42.17], [0.88, 5.21, 41.32], [-1.19, 2.3, 41.32], [-0.89, 4.28, 41.33], [2.65, 6.15, 41.32], [0.59, 1.93, 40.46], [-0.07, 6.76, 40.46], [1.34, 4.4, 39.51], [-2.1, 2.47, 39.51], [-3.05, 4.04, 38.68], [-0.99, 6.95, 38.68], [3.44, 6.01, 38.68], [-1.29, 4.97, 38.68], [0.81, 6.58, 37.85], [0.11, 2.68, 37.86], [-2.6, 3.2, 36.91], [2.21, 4.19, 36.91], [1.25, 5.75, 36.08], [-0.81, 2.83, 36.08], [-0.5, 4.81, 36.07], [-1.1, 0.86, 36.08], [0.99, 2.46, 35.25], [0.3, 7.32, 35.25], [1.71, 4.92, 34.31], [-1.74, 2.99, 34.31], [-2.69, 4.55, 33.48], [-0.62, 7.46, 33.48], [-0.32, 0.69, 33.47], [-0.92, 5.49, 33.48], [1.17, 7.09, 32.65], [0.48, 3.2, 32.65], [-2.29, 3.78, 31.69], [2.58, 4.71, 31.7], [1.61, 6.26, 30.86], [-0.49, 3.37, 30.89], [-0.16, 5.34, 30.88], [-0.77, 1.39, 30.82], [1.27, 2.86, 30.14], [0.64, 7.82, 30.03], [2.02, 5.35, 29.11], [-1.54, 3.66, 29.18], [-6.64, 7.77, 28.35], [-4.55, 10.58, 28.16], [-0.12, 0.91, 28.04], [-0.37, 6.22, 28.15], [-2.42, 1.89, 27.07], [0.51, 3.35, 27.6]], "relaxed_positions_A": [[-6.18, 4.47, 6.68], [-4.12, 5.68, 7.69], [-2.06, 8.81, 7.93], [-4.12, 8.45, 7.84], [-2.06, 7.14, 9.13], [-2.07, 10.06, 9.51], [-4.13, 8.72, 10.81], [-2.06, 5.83, 10.77], [-4.12, 5.85, 10.76], [-2.06, 10.2, 12.24], [-2.06, 7.29, 12.24], [-4.12, 5.83, 13.69], [-2.06, 8.75, 13.69], [-4.12, 8.75, 13.69], [-2.06, 7.29, 15.15], [-2.06, 10.2, 15.15], [-4.12, 8.75, 16.61], [-2.06, 5.83, 16.61], [-4.12, 5.83, 16.61], [-2.06, 10.2, 18.07], [-2.06, 7.29, 18.07], [-4.12, 5.83, 19.53], [-2.06, 8.75, 19.53], [-4.12, 8.75, 19.53], [-2.06, 7.29, 20.98], [-2.06, 10.2, 20.98], [-4.17, 8.72, 22.4], [-2.06, 5.81, 22.48], [-4.12, 5.85, 22.43], [-6.13, 4.33, 24.01], [-1.86, 7.18, 24.03], [-4.28, 5.74, 25.48], [-2.25, 8.63, 25.41], [-4.13, 8.47, 25.05], [-6.21, 7.15, 26.52], [2.06, 4.47, 6.68], [-4.12, 11.52, 7.69], [2.06, 2.97, 7.93], [0.0, 2.62, 7.84], [-6.18, 7.14, 9.13], [2.06, 4.23, 9.51], [-0.0, 2.89, 10.81], [-6.19, 5.83, 10.77], [-0.0, 0.02, 10.76], [2.06, 4.37, 12.24], [-6.18, 7.29, 12.24], [0.0, 0.0, 13.69], [-6.18, 8.75, 13.69], [0.0, 2.92, 13.69], [-6.18, 7.29, 15.15], [2.06, 4.37, 15.15], [0.0, 2.92, 16.61], [-6.18, 5.83, 16.61], [0.0, 0.0, 16.61], [2.06, 4.37, 18.07], [-6.18, 7.29, 18.07], [0.0, 0.0, 19.53], [2.06, 2.92, 19.53], [0.0, 2.92, 19.53], [-6.18, 7.29, 20.98], [2.06, 4.37, 20.98], [0.05, 2.93, 22.37], [-6.17, 5.83, 22.45], [-0.01, 0.02, 22.43], [2.1, 4.37, 23.84], [-6.19, 7.31, 23.79], [0.08, 0.14, 25.23], [-6.13, 8.79, 25.37], [0.06, 2.94, 25.03], [2.52, 4.62, 26.52], [-2.06, 4.47, 6.68], [0.0, 5.68, 7.69], [-2.06, 2.97, 7.93], [0.0, 8.45, 7.84], [2.06, 7.14, 9.13], [-2.07, 4.23, 9.51], [-0.0, 8.72, 10.81], [2.06, 5.83, 10.77], [-0.0, 5.85, 10.76], [-2.06, 4.37, 12.24], [2.06, 7.29, 12.24], [0.0, 5.83, 13.69], [-2.06, 2.92, 13.69], [0.0, 8.75, 13.69], [-2.06, 1.46, 15.15], [-2.06, 4.37, 15.15], [0.0, 8.75, 16.61], [2.06, 5.83, 16.61], [0.0, 5.83, 16.61], [-2.06, 4.37, 18.07], [-2.06, 1.46, 18.07], [0.0, 5.83, 19.53], [-2.06, 2.92, 19.53], [0.0, 8.75, 19.53], [-2.06, 1.46, 20.98], [-2.06, 4.37, 20.98], [-0.03, 8.71, 22.41], [2.05, 5.83, 22.45], [-0.0, 5.8, 22.42], [-2.29, 4.23, 23.76], [1.92, 7.27, 24.1], [0.25, 5.76, 25.62], [-1.89, 3.03, 25.33], [-0.43, 8.67, 26.14], [-1.96, 4.68, 26.37], [-2.9, 6.44, 45.09], [-2.89, 10.82, 45.09], [-7.6, 6.35, 43.91], [-5.54, 9.26, 43.91], [-1.14, 8.35, 44.01], [-5.81, 7.28, 43.99], [-3.7, 9.02, 43.01], [-4.33, 5.09, 43.01], [-7.08, 5.68, 42.11], [-2.23, 6.63, 42.11], [-3.2, 8.2, 41.25], [-5.27, 5.29, 41.25], [-4.97, 7.27, 41.27], [-1.43, 9.14, 41.26], [-3.49, 4.92, 40.4], [-4.15, 9.75, 40.4], [-2.74, 7.39, 39.45], [-6.18, 5.47, 39.45], [-7.13, 7.03, 38.62], [-5.07, 9.94, 38.62], [-0.64, 9.0, 38.62], [-5.37, 7.97, 38.62], [-3.27, 9.57, 37.79], [-3.97, 5.68, 37.8], [-6.68, 6.19, 36.85], [-1.88, 7.18, 36.85], [-2.83, 8.74, 36.02], [-4.89, 5.82, 36.02], [-4.58, 7.8, 36.01], [-5.18, 3.85, 36.02], [-3.09, 5.45, 35.19], [-3.78, 10.31, 35.19], [-2.37, 7.91, 34.25], [-5.82, 5.98, 34.25], [-6.77, 7.54, 33.42], [-4.7, 10.46, 33.42], [-4.4, 3.68, 33.41], [-5.0, 8.48, 33.42], [-2.91, 10.08, 32.59], [-3.6, 6.19, 32.59], [-6.3, 6.66, 31.66], [-1.49, 7.72, 31.65], [-2.41, 9.29, 30.79], [-4.49, 6.35, 30.81], [-4.18, 8.34, 30.85], [-4.76, 4.38, 30.78], [-2.64, 6.13, 30.04], [-3.39, 10.78, 29.86], [-1.8, 8.57, 28.98], [-5.39, 6.36, 29.02], [-2.18, 5.36, 28.21], [-0.01, 8.24, 28.1], [-3.94, 4.42, 28.14], [-4.84, 8.66, 28.35], [-2.85, 10.06, 26.98], [-2.67, 7.04, 27.07], [1.22, 3.53, 45.09], [1.23, 7.9, 45.09], [-3.48, 3.44, 43.91], [-1.42, 6.35, 43.91], [2.99, 5.44, 44.01], [-1.68, 4.36, 43.99], [0.42, 6.1, 43.01], [-0.21, 2.17, 43.01], [-2.95, 2.77, 42.11], [1.89, 3.71, 42.11], [0.93, 5.28, 41.25], [-1.15, 2.38, 41.25], [-0.85, 4.35, 41.27], [2.69, 6.23, 41.26], [0.64, 2.0, 40.4], [-0.03, 6.84, 40.4], [1.38, 4.48, 39.45], [-2.06, 2.55, 39.45], [-3.01, 4.11, 38.62], [-0.95, 7.02, 38.62], [3.48, 6.08, 38.62], [-1.24, 5.05, 38.62], [0.85, 6.65, 37.79], [0.16, 2.76, 37.8], [-2.56, 3.28, 36.85], [2.25, 4.27, 36.85], [1.3, 5.83, 36.02], [-0.76, 2.91, 36.02], [-0.46, 4.88, 36.01], [-1.06, 0.93, 36.02], [1.03, 2.54, 35.19], [0.34, 7.39, 35.19], [1.75, 4.99, 34.25], [-1.69, 3.07, 34.25], [-2.64, 4.63, 33.42], [-0.58, 7.54, 33.42], [-0.28, 0.77, 33.41], [-0.88, 5.57, 33.42], [1.22, 7.17, 32.59], [0.52, 3.28, 32.59], [-2.27, 3.84, 31.63], [2.62, 4.77, 31.64], [1.63, 6.31, 30.81], [-0.47, 3.42, 30.85], [-0.15, 5.39, 30.84], [-0.74, 1.43, 30.79], [1.3, 2.91, 30.12], [0.62, 7.86, 29.99], [2.03, 5.36, 29.07], [-1.59, 3.69, 29.15], [-6.64, 7.8, 28.33], [-4.54, 10.59, 28.15], [-0.14, 0.94, 28.04], [-0.35, 6.25, 28.18], [-2.41, 1.9, 27.06], [0.45, 3.38, 27.58]], "largest_force_eV_per_A": 0.066}, "notes_on_the_results": {"warnings": ["BaSnO₃'s bare levels, and so the dipole, are those of its partly filled plane, and may be far from a real surface's. So may the line-up, where the crystals hardly bond.", "Alone, the slab of IrF₃ has states deep in its gap, as a face that isn't fully reconstructed does. Its bare levels, the dipole and the work may therefore be far from a real surface's, and so may the line-up where the crystals hardly bond.", "In r²SCAN's narrower gaps the two crystals' bands overlap, so charge that passes between them may make the offsets too small.", "The joined cell has rearranged, moving an atom of O in BaSnO₃ by 2.8 Å, and another search could end elsewhere.", "The crystals have begun to react or mix, and the values include that. These atoms have lost at least half of their shortest bonds to their own crystal, and are bonded to the other: 1 O of BaSnO₃ (from Sn to Ir)."]}, "run_times": ["structure search with the learned potential PET-MAD and D3 (217 atoms): 1,360 s on 16 vCPUs (AMD EPYC).", "r²SCAN+rVV10 potentials and edges of a bulk crystal in our DFT code, 2 runs (5 to 8 atoms): 5 to 8 s each on 16 vCPUs (AMD EPYC).", "HSE06 band edges of a bulk crystal in our DFT code, 2 runs (5 to 8 atoms): 6 to 9 s each on 16 vCPUs (AMD EPYC).", "r²SCAN+rVV10 relaxation of a slab in our DFT code, 8 runs (105 to 217 atoms): 59 to 2,212 s each on 16 vCPUs (AMD EPYC, Intel Xeon).", "r²SCAN+rVV10 single point of a slab in our DFT code, 7 runs (105 to 217 atoms): 44 to 523 s each on 16 vCPUs (AMD EPYC, Intel Xeon)."]}